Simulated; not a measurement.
{"property": "local vibrational modes of a defect", "host": "In₀.₅Ga₀.₅As, with In and Ga in alternate (001) planes (the real alloy is mostly random)", "formula": "InGaAs2", "defect": "Si on a site of Ga paired with an interstitial H", "symbol": "Si_Ga–H_i", "charge": "0", "space_group_of_the_host": "P-4m2", "series": ["Local modes of an interstitial H paired with another defect, in In₀.₅Ga₀.₅As, with In and Ga in alternate (001) planes (the real alloy is mostly random)", "Local modes of Si_Ga–H_i in In₀.₅Ga₀.₅As, with In and Ga in alternate (001) planes (the real alloy is mostly random), by charge", "Local modes of Si_Ga–H_i(0) across hosts"], "method": "Every value is calculated by DFT, and not measured, in the plane-wave PAW program VASP 6.6.1, and is in the meta-GGA r²SCAN unless it's under another method's name. The cell has 64 sites, on the lattice of r²SCAN in our DFT code, with a shifted 2×2×2 k-mesh, a cutoff of 500 eV and the PAW files As_GW, Ga_d_GW, H_GW, In_d and Si. Each run began with a rough one in PBEsol. The form and spin that it starts from were the lowest at this charge in HSE06, in a search of many sites, shapes and spins in our DFT code, on an earlier build, in which this charge is stable for some Fermi levels. That leaves out states whose carrier spreads into the host's bands. Such a search misses a lower form in about 4% of cases. r²SCAN relaxed that start, and moved each light atom (H#2 and Si#1) by ±0.02 Å along three axes. The other force constants began as the perfect supercell's in r²SCAN, with guessed springs for new bonds. Those that a local mode needs were then calculated, by further moves along it, until at least 95% of it lay along calculated moves. That analysis is by our own code. To compare methods, r²SCAN, the screened hybrid HSE06 and the GGAs PBEsol and RPBE were each set to relax the defect in a cell of 64 sites with one k-point, and to move it there along the highest of those modes, up to three (only the highest of a degenerate set), allowing for a small change in their shape. All keep that one lattice. Each method's own would change its values. A stretch's anharmonic levels solve Schrödinger's equation on r²SCAN's curve along that mode alone. That leaves out its coupling to bends, rotation and the neighbours' own motion, which matters most for H between two atoms or in a strong hydrogen bond. There is no dispersion term, spin–orbit coupling, temperature or zero-point expansion of the lattice.", "lab_check": "For modes of H, r²SCAN passed a check against 43 measured lines, mostly stretches, in Si, Ge, III–V and II–VI compounds and oxides. Taking the anharmonic fundamental where one is given, it was 3.3% off on average and 12% at worst, and its changes between defects in one host were 15% off, with the right sign in all 61 that were over 3%. Ten of those stretches have only a harmonic value, which was 5% too high on average. With the same anharmonic shifts, HSE06 was about 4% off (mostly too high), PBEsol 6% (mostly too low) and RPBE 3%. For modes of heavier atoms, r²SCAN passed a check against 45 measured lines in semiconductors, with none in an oxide. It found no mode for one. Its harmonic values of the rest were 2.0% off on average and 9% at worst, and its changes between defects in one host were 8% off, with the right sign in 269 of the 270 that were over 3%. HSE06 was about 2% off, and PBEsol and RPBE 3 to 4% too low. Over both H and heavier atoms, 45 isotope shifts were 4.6% off. Most of the measured lines were read in abstracts, reviews and tables, and no mode in a gap of the host's bands was among them.", "known_error": "No larger cell was tried in this host. In silicon, a cell of this size with this k-mesh mostly gave wavenumbers up to 3% lower than one of 216 sites, and another structure for H beside Pt or Ag. Harder PAW files at 950 eV changed 115 defects' modes by 0.5% on average and 7% at most. Moving every atom changed three defects' by at most 0.2%. A mode near a band's edge can count as local in one cell and not in another, and one can be missed if it's weakly localised, above all in a gap, or if it lies mostly on a displaced neighbour. Under 1,000 cm⁻¹ HSE06's values, which come from its forces, are now and then rough. ", "definitions": "A local mode here lies outside the perfect crystal's phonon bands (over 1% above their top, or in a gap and 2.5% clear of them), and has at least 30% of its kinetic energy on the light atoms and their neighbours. The defect's other atoms may have modes of their own, which are given apart, and only where they were calculated and lie over 2% above the bands. The point group is that of the atoms within about 3 Å of the defect, to 0.05 Å. Modes that it makes degenerate are given as one, at their mean, since the cell's shape and its k-points can split them, and can lower the point group too. Wavenumbers are harmonic unless they're called anharmonic, and are for each element's commonest isotope. Whether a mode shows in infrared absorption or Raman scattering isn't calculated. A light atom's force constants and own wavenumbers are with every other atom held, along its three principal axes, and aren't lines of a spectrum. Its quartiles are those of the wavenumbers among which its kinetic energy along that axis is shared once all atoms move. Inside the host's bands these are rough, since they rest mostly on the perfect crystal's force constants, and are no sharp lines. A small v is a vacancy.", "notes": ["The perfect host's force constants were partly calculated with the PAW file In_d_GW in place of In_d."], "structure_in_r²SCAN": {"shape": "One Si lies 0.74 Å from a 4-fold site of Ga, with 1 H at 1.52 Å and 4 As at 2.39 to 2.94 Å. One H lies between the sites, with 1 Si at 1.52 Å, 2 In at 2.67 Å, 1 Ga at 2.76 Å and 5 As at 2.79 to 3.13 Å. Those two atoms are 1.52 Å apart.", "point_group": "Cs", "atoms_Å": {"Si#1": "0.000 0.000 0.000", "H#2": "0.000 -1.196 -0.935", "As#3": "0.000 -1.524 1.840", "As#4": "2.132 0.619 -0.947", "As#5": "-2.132 0.619 -0.948", "As#6": "0.000 2.457 1.619"}, "largest_force_left_eV/Å": 0.005}, "electrons_in_r²SCAN": {"net_spin_μB": 0, "least_gap_within_one_spin_at_the_k_point_eV": 1.28, "energies_of_other_net_spins_above_it_unrelaxed_with_64_sites_and_one_k_point_eV": {"2 μB": 1.34}}, "top_of_the_host's_phonon_bands_in_r²SCAN": "267 cm⁻¹, from the force constants of a perfect cell of 216 sites. Those lack the long-range field of the longest longitudinal optical waves, which may lie higher, or in a gap. Without that field a gap among the optical bands can also close, and a mode in it then isn't listed.", "local_modes": [{"r²SCAN_wavenumber_cm⁻¹": 1946, "degeneracy": 1, "lies": "628% above the host's phonon bands", "motion": "It mainly stretches Si#1–H#2.", "shares_of_its_kinetic_energy": {"H#2": 0.97, "Si#1": 0.03}, "moves_for_a_longest_of_1": {"H#2": "0.00 -0.78 -0.62"}, "changes_of_bonds_with_those_moves": {"Si#1–H#2": 1.03}, "direction_of_H#2's_move": "52° from the c axis", "isotopes_in_r²SCAN": [{"change": "D in place of H at H#2", "wavenumber_cm⁻¹": 1397, "shift_cm⁻¹": -549.4, "ratio_of_H's_to_D's": 1.393}, {"change": "³⁰Si in place of ²⁸Si at Si#1", "wavenumber_cm⁻¹": 1945, "shift_cm⁻¹": -1.9}], "anharmonic_in_r²SCAN": {"fundamental_cm⁻¹": 1859, "change_from_the_harmonic_%": -4.5, "first_overtone_cm⁻¹": 3632, "fundamental_with_D_cm⁻¹": 1352, "ratio_of_H's_to_D's": 1.375, "change_in_Si#1–H#2_in_Å_and_energy_in_eV": ["-0.340 1.432", "-0.170 0.262", "0.000 0.000", "0.170 0.149", "0.340 0.463", "0.509 0.823"], "notes": ["Of the terms that are left out, the neighbours' giving way to its mean pull would by itself lower it by roughly 1%."]}, "by_method_with_64_sites_and_one_k_point_cm⁻¹": {"r²SCAN": 1952, "HSE06": 1947, "PBEsol": 1827, "RPBE": 1892}, "methods'_range_as_%_of_their_mean": 6.5}, {"r²SCAN_wavenumber_cm⁻¹": 897, "degeneracy": 1, "lies": "235% above the host's phonon bands", "motion": "H#2 moves across its bond to Si#1: a bend, or wag.", "shares_of_its_kinetic_energy": {"H#2": 0.99}, "moves_for_a_longest_of_1": {"H#2": "1.00 0.00 0.00"}, "direction_of_H#2's_move": "90° from the c axis", "isotopes_in_r²SCAN": [{"change": "D in place of H at H#2", "wavenumber_cm⁻¹": 637, "shift_cm⁻¹": -259.3, "ratio_of_H's_to_D's": 1.407}], "by_method_with_64_sites_and_one_k_point_cm⁻¹": {"r²SCAN": 916, "HSE06": 898, "PBEsol": 835, "RPBE": 864}, "methods'_range_as_%_of_their_mean": 9.2}, {"r²SCAN_wavenumber_cm⁻¹": 816, "degeneracy": 1, "lies": "205% above the host's phonon bands", "motion": "H#2 moves across its bond to Si#1: a bend, or wag.", "shares_of_its_kinetic_energy": {"H#2": 0.98}, "moves_for_a_longest_of_1": {"H#2": "0.00 -0.62 0.79"}, "direction_of_H#2's_move": "38° from the c axis", "isotopes_in_r²SCAN": [{"change": "D in place of H at H#2", "wavenumber_cm⁻¹": 583, "shift_cm⁻¹": -233.4, "ratio_of_H's_to_D's": 1.401}], "by_method_with_64_sites_and_one_k_point_cm⁻¹": {"r²SCAN": 821, "HSE06": 824, "PBEsol": 749, "RPBE": 787}, "methods'_range_as_%_of_their_mean": 9.4}, {"r²SCAN_wavenumber_cm⁻¹": 379, "degeneracy": 1, "lies": "42% above the host's phonon bands", "shares_of_its_kinetic_energy": {"Si#1": 0.81, "As#3": 0.13, "As#4": 0.02, "As#5": 0.02}, "moves_for_a_longest_of_1": {"Si#1": "0.00 0.59 -0.81", "H#2": "0.00 0.23 -0.34", "As#3": "0.00 -0.13 0.21", "As#4": "-0.07 -0.05 0.06", "As#5": "0.06 -0.05 0.06"}, "changes_of_bonds_with_those_moves": {"Si#1–As#3": 1.24, "Si#1–As#4": -0.57, "Si#1–As#5": -0.56}, "direction_of_Si#1's_move": "36° from the c axis", "isotopes_in_r²SCAN": [{"change": "³⁰Si in place of ²⁸Si at Si#1", "wavenumber_cm⁻¹": 368, "shift_cm⁻¹": -10.3}]}, {"r²SCAN_wavenumber_cm⁻¹": 372, "degeneracy": 1, "lies": "39% above the host's phonon bands", "motion": "Si#1 moves to and fro between As#4 and As#5, lengthening one distance as it shortens the other: an asymmetric stretch.", "shares_of_its_kinetic_energy": {"Si#1": 0.82, "As#4": 0.08, "As#5": 0.08}, "moves_for_a_longest_of_1": {"Si#1": "1.00 0.00 0.00", "H#2": "0.24 0.00 0.00", "As#4": "-0.18 -0.05 0.04", "As#5": "-0.18 0.05 -0.04"}, "changes_of_bonds_with_those_moves": {"Si#1–As#4": -1.07, "Si#1–As#5": 1.08}, "direction_of_Si#1's_move": "90° from the c axis", "isotopes_in_r²SCAN": [{"change": "³⁰Si in place of ²⁸Si at Si#1", "wavenumber_cm⁻¹": 362, "shift_cm⁻¹": -10.3}]}], "light_atoms_in_r²SCAN": [{"atom": "H#2", "neighbours_Å": {"Si#1": 1.518}, "principal_axes": [{"axis": "0.00 0.78 0.62", "force_constant_eV/Å²": 13.6, "own_wavenumber_cm⁻¹": 1918, "quartiles_cm⁻¹": [1950, 1950, 1950]}, {"axis": "1.00 0.00 0.00", "force_constant_eV/Å²": 2.95, "own_wavenumber_cm⁻¹": 893, "quartiles_cm⁻¹": [900, 900, 900]}, {"axis": "0.00 0.62 -0.78", "force_constant_eV/Å²": 2.43, "own_wavenumber_cm⁻¹": 810, "quartiles_cm⁻¹": [820, 820, 820]}], "harmonic_zero_point_energy_saved_by_D_meV": 65}, {"atom": "Si#1", "neighbours_Å": {"H#2": 1.518, "As#3": 2.39, "As#4": 2.413, "As#5": 2.413, "As#6": 2.943}, "principal_axes": [{"axis": "0.00 0.65 0.76", "force_constant_eV/Å²": 14.4, "own_wavenumber_cm⁻¹": 374, "quartiles_cm⁻¹": [150, 160, 200]}, {"axis": "0.00 0.76 -0.65", "force_constant_eV/Å²": 12.8, "own_wavenumber_cm⁻¹": 353, "quartiles_cm⁻¹": [380, 380, 380]}, {"axis": "1.00 0.00 0.00", "force_constant_eV/Å²": 12.3, "own_wavenumber_cm⁻¹": 346, "quartiles_cm⁻¹": [370, 370, 370]}]}], "bonds_by_method_with_64_sites_and_one_k_point_Å": {"Si#1–H#2": {"r²SCAN": 1.515, "HSE06": 1.518, "PBEsol": 1.542, "RPBE": 1.528}}, "host_crystal": {"primitive_cell_Å": ["4.1530 0.0000 0.0000", "0.0000 4.1530 0.0000", "0.0000 0.0000 5.9224"], "supercell_matrices": {"64 sites": [[2, -2, 0], [2, 2, 0], [0, 0, 2]]}}, "run_times": ["r²SCAN relaxation, force constants and local modes, in VASP, in the small cell, on a 2×2×2 k-mesh (65 atoms): 3,324 s on 32 vCPUs (Intel Xeon).", "r²SCAN relaxation and displacements, in VASP, in the small cell (65 atoms): 1,710 s on 16 vCPUs (AMD EPYC).", "HSE06 relaxation and displacements, in VASP, in the small cell (65 atoms): 2,161 s on 32 vCPUs (Intel Xeon).", "PBEsol relaxation and displacements, in VASP, in the small cell (65 atoms): 504 s on 16 vCPUs (Intel Xeon).", "RPBE relaxation and displacements, in VASP, in the small cell (65 atoms): 385 s on 16 vCPUs (AMD EPYC).", "r²SCAN single point at another spin, in VASP, in the small cell (65 atoms): 146 s on 32 vCPUs (Intel Xeon)."]}